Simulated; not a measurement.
{"series": "Al3Ta (D022) with any excess held in solution", "what_changes": "the composition", "about": "These values are gathered from the members' own records, and the series may have further members that aren't given here. A pair of members is compared in the methods that have both. The methods disagree on it if two put it in opposite orders, each by more than any stated margin, and it's otherwise too close to tell if one is within that margin. Signs are counted likewise. A percentage is null where the mean size is within the margin. Agreement between methods doesn't show that they're right.", "quantities": [{"quantity": "the activation energy for carrying Al through the bulk, in the direction where it's least, in eV", "methods_and_checks": ["Plane-wave DFT, on the structures of each member's meta-GGA, which began from a learned potential's search. PBEsol and RPBE are single points. An activation energy is the slope of the net transport's Arrhenius plot at 300 °C, with dilute defects in equilibrium, and includes their formation. In a compound a tracer's can be lower. This method missed its lab check. The main method differed from the measured values of 12 energies of vacancies' formation and migration by 12% on average; 5 elements' activation energies of self-diffusion by 3% on average; 5 elements' diffusion coefficients at high temperatures by a factor of 6.9 on average (all too low); 7 tracers' activation energies in compounds by 27% on average (5 too high); and 4 tracers' diffusion coefficients in compounds by a factor of 110 on average (all too low). Those are in Al, Co, Cu, Mo, MoSi2, Ni2Si, Ni3Al, NiAl, TiAl and W, and we found no firm value for Ru, Rh or Ir. Only the compounds' tracers were outside our limits. Compounds were taken as exactly stoichiometric, though a slight excess of one element can move their energies by more than these misses."], "members": [{"member": "0.2 at.% more Ta", "r²SCAN": 2.52, "PBEsol": 2.31, "RPBE": 2.09}, {"member": "stoichiometric", "r²SCAN": 2.87, "PBEsol": 2.63, "RPBE": 2.38}, {"member": "0.2 at.% more Al", "note": "For the divacancy: The potential's search left paths untried or unsettled that might be lower along c.", "r²SCAN": 3.34, "PBEsol": 3.06, "RPBE": 2.76}], "agreement": {"margin": 0.05, "all methods": {"on_each_member's_sign": {"agree": 3, "disagree": 0}, "on_each_pair's_order": {"agree": 3, "disagree": 0}}, "PBEsol against r²SCAN": {"on_each_member's_sign": {"agree": 3, "disagree": 0}, "on_each_pair's_order": {"agree": 3, "disagree": 0}, "mean_difference": -0.243, "mean_absolute_difference_as_percent_of_the_mean_size": 8.4, "mean_absolute_difference_in_changes_between_members_as_percent_of_their_mean_size": 8.5}, "RPBE against r²SCAN": {"on_each_member's_sign": {"agree": 3, "disagree": 0}, "on_each_pair's_order": {"agree": 3, "disagree": 0}, "mean_difference": -0.5, "mean_absolute_difference_as_percent_of_the_mean_size": 17.2, "mean_absolute_difference_in_changes_between_members_as_percent_of_their_mean_size": 18.3}}}, {"quantity": "the activation energy for carrying Ta through the bulk, in the direction where it's least, in eV", "methods_and_checks": ["Plane-wave DFT, on the structures of each member's meta-GGA, which began from a learned potential's search. PBEsol and RPBE are single points. An activation energy is the slope of the net transport's Arrhenius plot at 300 °C, with dilute defects in equilibrium, and includes their formation. In a compound a tracer's can be lower. This method missed its lab check. The main method differed from the measured values of 12 energies of vacancies' formation and migration by 12% on average; 5 elements' activation energies of self-diffusion by 3% on average; 5 elements' diffusion coefficients at high temperatures by a factor of 6.9 on average (all too low); 7 tracers' activation energies in compounds by 27% on average (5 too high); and 4 tracers' diffusion coefficients in compounds by a factor of 110 on average (all too low). Those are in Al, Co, Cu, Mo, MoSi2, Ni2Si, Ni3Al, NiAl, TiAl and W, and we found no firm value for Ru, Rh or Ir. Only the compounds' tracers were outside our limits. Compounds were taken as exactly stoichiometric, though a slight excess of one element can move their energies by more than these misses."], "members": [{"member": "0.2 at.% more Ta", "r²SCAN": 2.55, "PBEsol": 2.38, "RPBE": 2.14}, {"member": "stoichiometric", "r²SCAN": 4.31, "PBEsol": 4.0, "RPBE": 3.59}, {"member": "0.2 at.% more Al", "note": "For the divacancy: The potential's search left paths untried or unsettled that might be lower along c.", "r²SCAN": 4.53, "PBEsol": 4.19, "RPBE": 3.93}], "agreement": {"margin": 0.05, "all methods": {"on_each_member's_sign": {"agree": 3, "disagree": 0}, "on_each_pair's_order": {"agree": 3, "disagree": 0}}, "PBEsol against r²SCAN": {"on_each_member's_sign": {"agree": 3, "disagree": 0}, "on_each_pair's_order": {"agree": 3, "disagree": 0}, "mean_difference": -0.273, "mean_absolute_difference_as_percent_of_the_mean_size": 7.2, "mean_absolute_difference_in_changes_between_members_as_percent_of_their_mean_size": 8.6}, "RPBE against r²SCAN": {"on_each_member's_sign": {"agree": 3, "disagree": 0}, "on_each_pair's_order": {"agree": 3, "disagree": 0}, "mean_difference": -0.577, "mean_absolute_difference_as_percent_of_the_mean_size": 15.2, "mean_absolute_difference_in_changes_between_members_as_percent_of_their_mean_size": 15.7}}}, {"quantity": "the activation energy for carrying whole formula units through the bulk, in the direction where it's least, in eV", "methods_and_checks": ["Plane-wave DFT, on the structures of each member's meta-GGA, which began from a learned potential's search. PBEsol and RPBE are single points. An activation energy is the slope of the net transport's Arrhenius plot at 300 °C, with dilute defects in equilibrium, and includes their formation. In a compound a tracer's can be lower. This method missed its lab check. The main method differed from the measured values of 12 energies of vacancies' formation and migration by 12% on average; 5 elements' activation energies of self-diffusion by 3% on average; 5 elements' diffusion coefficients at high temperatures by a factor of 6.9 on average (all too low); 7 tracers' activation energies in compounds by 27% on average (5 too high); and 4 tracers' diffusion coefficients in compounds by a factor of 110 on average (all too low). Those are in Al, Co, Cu, Mo, MoSi2, Ni2Si, Ni3Al, NiAl, TiAl and W, and we found no firm value for Ru, Rh or Ir. Only the compounds' tracers were outside our limits. Compounds were taken as exactly stoichiometric, though a slight excess of one element can move their energies by more than these misses."], "members": [{"member": "0.2 at.% more Ta", "r²SCAN": 2.55, "PBEsol": 2.38, "RPBE": 2.14}, {"member": "stoichiometric", "r²SCAN": 4.31, "PBEsol": 4.0, "RPBE": 3.59}, {"member": "0.2 at.% more Al", "note": "For the divacancy: The potential's search left paths untried or unsettled that might be lower along c.", "r²SCAN": 4.53, "PBEsol": 4.19, "RPBE": 3.93}], "agreement": {"margin": 0.05, "all methods": {"on_each_member's_sign": {"agree": 3, "disagree": 0}, "on_each_pair's_order": {"agree": 3, "disagree": 0}}, "PBEsol against r²SCAN": {"on_each_member's_sign": {"agree": 3, "disagree": 0}, "on_each_pair's_order": {"agree": 3, "disagree": 0}, "mean_difference": -0.273, "mean_absolute_difference_as_percent_of_the_mean_size": 7.2, "mean_absolute_difference_in_changes_between_members_as_percent_of_their_mean_size": 8.6}, "RPBE against r²SCAN": {"on_each_member's_sign": {"agree": 3, "disagree": 0}, "on_each_pair's_order": {"agree": 3, "disagree": 0}, "mean_difference": -0.577, "mean_absolute_difference_as_percent_of_the_mean_size": 15.2, "mean_absolute_difference_in_changes_between_members_as_percent_of_their_mean_size": 15.7}}}]}